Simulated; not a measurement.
{"material": "amorphous As₄₃Si₈Se₂₆.₉S₂₂.₁", "family": "chalcogenide glasses", "design": {"Ge": 0, "As": 43, "Sb": 0, "Si": 8, "Ga": 0, "chalcogens": {"Se": 55, "S": 45}}, "nominal_atomic_percent": {"As": 43, "Si": 8, "Se": 26.95, "S": 22.05}, "method": "One small cell of this glass, which a learned potential quenched from the melt. r²SCAN-D3 in the DFT code relaxed the atoms without spin, in a cell whose volume the potential had set, and HSE06 was run on the result. A gap lies between a cell's highest filled and lowest empty levels at Γ. The gap without tail states leaves about four orbitals per hundred atoms out of each band. The formation energy is from the elements' crystals, with no correction. The quench is many orders of magnitude faster than any real melt's, and the glass has no hydrogen or pores, so a deposited film may be denser or lighter. This composition may crystallise or unmix when it is really melted. In tests r²SCAN-D3 lowered the potential's resting cells by 20 to 75 meV/atom, so the potential's structures are approximate.", "check_against_measurements": "None of these values has been checked against measurements.", "atoms_in_the_cell": {"As": 34, "S": 17, "Se": 21, "Si": 7}, "shows_crystalline_order": false, "formation_energy_ev_per_atom": -0.131, "r2scan_gap_ev": 1.412, "r2scan_gap_without_tail_states_ev": 1.893, "hse06_gap_ev": 1.89, "hse06_gap_without_tail_states_ev": 2.396, "relaxation": {"converged": true, "steps": 26, "energy_change_ev": -2.142, "largest_force_left_ev_per_angstrom": 0.053}, "structure_from_the_learned_potential": {"cubic_cell_side_angstrom": 13.245, "positions_angstrom": {"As": [[12.369, 6.804, 5.997], [9.156, 0.951, 1.689], [12.541, 5.851, 11.617], [2.667, 3.134, 5.182], [11.188, 11.694, 8.227], [2.585, 1.351, 3.3], [8.925, 10.492, 5.941], [12.463, 8.859, 0.224], [10.416, 4.086, 4.607], [5.697, 4.497, 10.165], [10.424, 12.435, 5.993], [2.928, 4.032, 7.692], [3.075, 6.566, 10.239], [6.654, 5.973, 7.491], [1.702, 8.585, 12.856], [9.26, 10.133, 8.394], [4.38, 3.896, 12.203], [11.089, 6.845, 0.145], [9.584, 8.285, 11.985], [10.893, 3.015, 11.912], [9.683, 0.14, 9.276], [6.738, 6.61, 10.973], [11.404, 9.976, 11.498], [9.061, 0.988, 7.01], [4.322, 0.439, 11.265], [4.508, 4.352, 4.017], [10.042, 4.359, 7.129], [6.703, 11.514, 5.648], [0.763, 4.15, 3.969], [2.275, 12.33, 6.623], [4.971, 8.246, 10.33], [4.556, 2.495, 2.347], [6.727, 0.172, 7.211], [6.143, 0.917, 3.457]], "S": [[7.989, 6.901, 9.083], [9.5, 3.902, 0.251], [3.659, 7.159, 6.027], [4.627, 12.514, 13.224], [3.099, 5.761, 12.353], [4.824, 9.072, 12.443], [0.836, 13.173, 8.187], [1.777, 10.843, 12.828], [7.801, 4.102, 6.969], [1.272, 8.605, 3.694], [8.075, 11.78, 9.399], [1.16, 2.712, 2.237], [0.977, 3.405, 8.672], [8.543, 9.188, 0.545], [8.027, 2.144, 3.276], [7.518, 3.171, 10.564], [2.107, 10.089, 7.062]], "Se": [[10.765, 4.841, 10.352], [10.593, 11.965, 12.592], [11.747, 9.946, 2.255], [6.166, 4.586, 0.452], [5.62, 1.682, 5.653], [0.746, 12.096, 4.752], [7.415, 0.973, 13.243], [5.597, 10.054, 7.213], [12.005, 9.191, 5.962], [1.445, 8.328, 10.485], [12.957, 3.828, 12.85], [4.813, 9.223, 3.576], [3.233, 5.915, 2.596], [1.98, 1.063, 11.401], [8.723, 11.977, 2.614], [4.055, 11.655, 9.96], [11.258, 6.234, 3.938], [10.406, 6.709, 7.379], [7.31, 7.26, 5.532], [3.998, 1.983, 8.423], [12.371, 2.79, 5.122]], "Si": [[5.37, 8.422, 5.633], [9.903, 10.725, 1.14], [1.89, 1.526, 9.174], [3.786, 10.93, 12.111], [0.827, 9.908, 5.371], [7.664, 3.174, 12.702], [3.177, 7.701, 4.014]]}}, "structure_relaxed_by_dft": {"cubic_cell_side_angstrom": 13.245, "positions_angstrom": {"As": [[12.234, 6.859, 5.686], [9.034, 0.891, 2.104], [12.171, 6.408, 10.56], [2.269, 3.096, 4.917], [11.359, 12.15, 7.43], [2.229, 1.573, 2.93], [8.929, 10.704, 5.584], [12.074, 8.87, 0.045], [10.175, 4.229, 4.3], [6.157, 4.342, 10.252], [10.179, 12.797, 5.289], [3.104, 4.146, 8.583], [3.015, 5.781, 10.546], [6.708, 6.13, 7.497], [1.251, 8.179, 0.041], [9.642, 10.415, 7.959], [5.106, 3.466, 12.316], [10.52, 7.285, 12.216], [9.579, 9.338, 11.14], [11.653, 3.346, 12.031], [9.847, 0.436, 8.761], [7.008, 6.524, 11.027], [11.715, 10.66, 11.583], [8.884, 1.223, 6.574], [4.444, 12.947, 11.47], [4.3, 4.326, 4.037], [9.989, 4.263, 6.829], [6.663, 11.562, 5.621], [0.573, 4.345, 3.609], [2.479, 12.106, 7.118], [4.802, 7.586, 10.585], [4.367, 2.624, 2.219], [6.665, 0.273, 7.105], [5.735, 0.906, 3.377]], "S": [[7.939, 7.209, 9.066], [10.039, 3.821, 0.421], [3.816, 7.185, 6.056], [4.816, 11.884, 0.188], [3.207, 4.659, 12.452], [4.478, 8.218, 12.757], [1.115, 13.032, 8.719], [1.984, 10.294, 0.58], [7.725, 4.175, 7.192], [1.315, 8.537, 3.948], [8.457, 11.935, 9.209], [0.918, 3.049, 1.777], [1.139, 3.227, 9.281], [8.226, 9.96, 12.85], [7.721, 1.992, 3.563], [7.879, 2.961, 10.742], [1.954, 9.891, 7.419]], "Se": [[10.773, 4.359, 10.109], [10.887, 12.393, 12.949], [10.998, 9.588, 2.062], [6.687, 4.638, 0.534], [5.084, 1.442, 5.64], [1.142, 12.108, 5.061], [7.693, 1.018, 0.115], [5.709, 10.087, 7.278], [11.964, 9.281, 5.842], [0.889, 8.415, 10.997], [13.093, 5.26, 12.489], [4.878, 9.355, 3.631], [3.297, 6.021, 2.591], [2.288, 0.82, 11.9], [8.22, 11.877, 2.49], [3.696, 10.883, 10.432], [10.881, 6.401, 3.719], [10.528, 6.573, 7.332], [7.404, 7.287, 5.495], [4.238, 2.005, 8.921], [12.243, 3.08, 4.925]], "Si": [[5.489, 8.498, 5.656], [9.571, 10.948, 0.906], [2.162, 1.393, 9.683], [3.719, 10.234, 12.606], [0.901, 9.91, 5.571], [8.181, 3.176, 12.864], [3.3, 7.759, 4.068]]}}, "run_times": ["a learned potential's quench at 0.5 K/ps in LAMMPS, 4 melts to a run, 4 runs (400 to 401 atoms): 7,707 to 7,886 s each on 4 vCPUs (AMD EPYC).", "a learned potential's quench of 6 small cells in LAMMPS (78 atoms): 260 s on 4 vCPUs (AMD EPYC).", "r²SCAN-D3 relaxation, 6 runs (78 to 80 atoms): 137 to 705 s each on 16 vCPUs (AMD EPYC, Intel Xeon).", "r²SCAN-D3 single point, 6 runs (78 to 80 atoms): 8 to 18 s each on 16 vCPUs (AMD EPYC, Intel Xeon).", "HSE06 single point, 6 runs (78 to 80 atoms): 29 to 44 s each on 16 vCPUs (AMD EPYC, Intel Xeon)."]}